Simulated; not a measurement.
{"title": "Diffusion of Br through β-W, as an interstitial", "series": ["Br in elemental metals, between the sites", "Light impurities in β-W, between the sites"], "method": "Plane-wave PAW DFT in VASP 6.6.1, in a neutral periodic cell of the ideal crystal, of fixed size, with no spin–orbit coupling. The supercells have no spin, though PBEsol tested the guest's main structures for a moment. The learned potentials PET-OMat-S 1.0 and PET-MAD-S 1.6 proposed structures and shaped the optimiser's steps, and give none of the values. r²SCAN relaxed them with quicker settings: a coarse 2×2×2 k-mesh, a smearing of 0.2 eV, a cutoff of 400 eV, and softer PAW datasets, some with fewer semicore shells. Those also gave the guest's force constants, by central differences with the host held still. Its final energies are single points at 500 eV, with the recommended or harder datasets, on a 4×4×4 mesh in the coarse mesh's density (Harris's energy), extrapolated from a smearing of 0.1 eV to none. For those each structure was given any symmetry that it had within 0.1 Å, and stretched to those datasets' lattice, which was relaxed at 800 eV. r²SCAN+rVV10, PBEsol and RPBE gave single points at those structures on the coarse mesh, stretched to each one's own lattice (for r²SCAN+rVV10 only to first order, by the pressure), and take r²SCAN's correction for the mesh and its force constants. Each relaxed its own gases and elements.", "search": "Between them the potentials found 9 forms and tried 39 paths. r²SCAN's runs on those that could matter numbered 6 for single points, 1 for relaxations and 3 for searches for saddles. Each new saddle that converged was followed down to its ends. Twenty random cases were searched again, harder and from another seed but with the same potentials. They gave no path that was over 0.02 eV (1%) lower. The guest may push out a host atom that stays near, but the crystal has no other defect. In a real film, grain boundaries are often much faster than the lattice.", "definitions": "A migration barrier is the highest saddle of the lowest path found on which the guest can travel without end in those directions, over its lowest form. Directions are on the conventional cell's three axes. The diffusivity is a lone interstitial's, from harmonic transition-state theory for each hop found, summed over the crystal's network of them. It counts only the guest's own vibrations, and leaves out the host's, tunnelling, recrossing, expansion, melting and changes of phase. The theory fails where a barrier is under a few kT, and an error of 0.1 eV is 0.75 decades at 400 °C. The activation energy and D₀ are those of the tangent to ln D against 1/kT. The permeability is the interstitials' steady flux times a film's thickness, with 1 bar of each named gas on one side and no guest on the other. It assumes a dilute solution, surfaces in equilibrium with the gases, and that no compound of the guest forms, so under a reactive gas it's only a coefficient, to be scaled down to the guest's real activity. A relaxation volume is the defect's swelling of the crystal at a fixed shape: the rise in the cell's pressure times its volume, over the bulk modulus for an even scaling of the perfect crystal. A free crystal's can differ much where the crystal is anisotropic or its atoms shift under pressure, and a small one even in sign. The strain energy is roughly what the even swelling would release, and hasn't been taken off.", "known_errors": "We found no sound measurement for this sort of guest and host, so these values are unchecked. In tests, a still finer mesh moved barriers by up to 0.04 eV (3%) in eight cases, harder datasets at 600 eV by up to 0.01 eV (1%) in six, and a self-consistent density by as much in five. The fine mesh's own correction can be 0.2 eV (about 10%), so the path that the coarse one chose may not be quite the lowest. The cell's size wasn't tested. Relaxation volumes come from the coarse mesh, and were up to 12% off for five interstitials, and probably about 20% for copper's vacancy, though one doubtful test gave 50%. A hop that seemed to lie well under the highest had only one single point, which can miss its top.", "doubts": ["Some of these results are doubtful; see the notes after them."], "host": {"name": "β-W", "structure": "A15 (the β phase)", "space_group": "Pm-3n (223)", "r²SCAN lattice constants, Å": [5.061, 5.061, 5.061], "r²SCAN bulk modulus, under a uniform stretch with no relaxation, GPa": 316, "supercell": "128 sites, about 14 Å or more from their images"}, "traps": "In r²SCAN, a vacancy binds this guest by 7.85 eV. With vacancies in equilibrium, r²SCAN has only about 10^-32 of the guests as interstitials at 400 °C. So a measured diffusivity would be that much lower, unless the guest moves faster with vacancies, which wasn't calculated. Such traps lower the effective diffusivity, but not the steady permeation by interstitials.", "values": {"migration barrier in all three dimensions, eV": {"static": {"r²SCAN": 0.76, "r²SCAN+rVV10": 0.77, "PBEsol": 0.8, "RPBE": 0.72}, "with zero-point energies": {"r²SCAN": 0.74, "r²SCAN+rVV10": 0.76, "PBEsol": 0.78, "RPBE": 0.7}}, "agreement": "r²SCAN, r²SCAN+rVV10, PBEsol and RPBE put the lowest static barrier from 0.72 to 0.80 eV, a spread of 11% of r²SCAN's value.", "diffusivity": {"log₁₀ D, with D in m²/s": {"100 °C": {"r²SCAN": -16.5, "r²SCAN+rVV10": -16.7, "PBEsol": -17.0, "RPBE": -16.0}, "400 °C": {"r²SCAN": -11.9, "r²SCAN+rVV10": -12.0, "PBEsol": -12.2, "RPBE": -11.6}, "800 °C": {"r²SCAN": -9.8, "r²SCAN+rVV10": -9.8, "PBEsol": -9.9, "RPBE": -9.6}}, "activation energy at 400 °C, eV": {"r²SCAN": 0.77, "r²SCAN+rVV10": 0.78, "PBEsol": 0.8, "RPBE": 0.72}, "log₁₀ D₀ at 400 °C, with D₀ in m²/s": {"r²SCAN": -6.2, "r²SCAN+rVV10": -6.2, "PBEsol": -6.1, "RPBE": -6.2}}, "log₁₀ of the permeability, in atoms m⁻¹ s⁻¹": {"under Br₂": {"100 °C": {"r²SCAN": -117.9, "r²SCAN+rVV10": -116.3, "PBEsol": -107.8, "RPBE": -115.6}, "400 °C": {"r²SCAN": -57.7, "r²SCAN+rVV10": -56.8, "PBEsol": -52.1, "RPBE": -56.4}, "800 °C": {"r²SCAN": -29.7, "r²SCAN+rVV10": -29.1, "PBEsol": -26.2, "RPBE": -28.9}}, "under HBr and H₂": {"100 °C": {"r²SCAN": -125.6, "r²SCAN+rVV10": -123.9, "PBEsol": -115.3, "RPBE": -122.4}, "400 °C": {"r²SCAN": -62.2, "r²SCAN+rVV10": -61.2, "PBEsol": -56.4, "RPBE": -60.4}, "800 °C": {"r²SCAN": -32.6, "r²SCAN+rVV10": -32.1, "PBEsol": -29.1, "RPBE": -31.6}}}}, "the lowest form, in r²SCAN": {"form": "The guest lies 1.79 Å from the nearest site, which is one of W.", "guest's nearest atoms' distances, Å": {"W": [2.3, 2.3, 2.3, 2.33, 2.33]}, "guest's Bader charge, e": -0.87, "guest's Bader volume, Å³": 14.5, "quanta of the guest's vibrations, meV": [38, 38, 38], "relaxation volume, Å³": 22.1, "strain energy of the fixed cell, eV": 0.23, "atoms around the guest (x y z from it, Å)": "W 1.62 -1.62 0.00; W -1.62 0.00 -1.62; W 0.00 1.62 1.62; W 1.35 1.35 -1.35; W -1.35 -1.35 1.35; W 1.30 -1.29 -2.58; W 2.58 1.30 1.29; W -1.29 2.58 -1.30; W -1.30 -2.58 -1.29; W 1.29 -1.30 2.58; W -2.58 1.29 1.30"}, "the highest saddle for travel in all three dimensions, in r²SCAN": {"on a hop in which": "the guest moves 2.53 Å", "form": "The guest lies 1.35 Å from the nearest site, which is one of W. Site with no atom of its own within 0.7 Å: W (1.3 Å from the guest). An atom of W (2.2 Å from the guest) lies off the sites, or shares one.", "guest's nearest atoms' distances, Å": {"W": [2.22, 2.28, 2.34, 2.34, 2.78]}, "guest's Bader charge, e": -0.83, "guest's Bader volume, Å³": 14.9, "quanta of the guest's vibrations across the path, meV": [32, 51], "relaxation volume, Å³": 23.4, "strain energy of the fixed cell, eV": 0.26, "atoms around the guest (x y z from it, Å)": "W 0.20 0.00 -2.21; W 1.77 0.00 1.44; W -1.16 1.37 1.51; W -1.16 -1.37 1.51; W -2.37 0.00 -1.47; W 1.57 2.58 -0.04; W 1.57 -2.58 -0.04; W -1.00 2.53 -1.34; W -1.00 -2.53 -1.34; W 2.78 0.00 -1.33"}, "path": {"about": "These hops can be repeated without end, with any steps between forms that differ by under 0.35 Å, which are taken to have no barrier and aren't listed. Energies here are r²SCAN's with the quicker settings, which can be 0.1 eV or more off, over form A, which is the lowest. A form with no energy wasn't fully relaxed in DFT, and its shape may be a learned potential's.", "forms": {"A": {"energy, eV": 0.0, "form": "The guest lies 1.79 Å from the nearest site, which is one of W.", "guest's nearest atoms' distances, Å": {"W": [2.3, 2.3, 2.3, 2.33, 2.33]}}}, "hops": [{"from": "A", "to": "A", "in which": "the guest moves 2.53 Å", "top, eV": 0.77}]}, "notes_on_the_results": {"doubts": ["The fixed cell holds 0.26 eV of strain with the highest saddle, and in a larger one its energy would probably be lower by half of that or more."]}, "run_times": ["a perfect crystal, relaxed in r²SCAN in VASP, 3 runs (1 to 8 atoms): 75 to 435 s each on 32 vCPUs (AMD EPYC).", "a perfect crystal, relaxed in PBEsol in VASP, 2 runs (1 to 8 atoms): 55 to 154 s each on 32 vCPUs (AMD EPYC).", "a perfect crystal, relaxed in RPBE in VASP, 2 runs (1 to 8 atoms): 168 to 237 s each on 32 vCPUs (AMD EPYC, Intel Xeon).", "a perfect crystal, relaxed in r²SCAN+rVV10 in VASP, 2 runs (1 to 8 atoms): 73 to 271 s each on 32 vCPUs (AMD EPYC).", "a reference gas, relaxed in r²SCAN in VASP, with its vibrations, 3 runs (2 atoms): 171 to 225 s each on 16 vCPUs (AMD EPYC).", "a reference gas, relaxed in PBEsol in VASP, with its vibrations, 3 runs (2 atoms): 78 to 195 s each on 16 vCPUs (AMD EPYC).", "a reference gas, relaxed in RPBE in VASP, with its vibrations, 3 runs (2 atoms): 80 to 177 s each on 16 vCPUs (AMD EPYC).", "a reference gas, relaxed in r²SCAN+rVV10 in VASP, with its vibrations, 3 runs (2 atoms): 389 to 766 s each on 16 vCPUs (AMD EPYC).", "single points in r²SCAN and r²SCAN+rVV10 in VASP, with Bader charges by critic2, and r²SCAN's levels on the fine mesh, 4 runs (128 to 129 atoms): 5,396 to 10,353 s each on 32 vCPUs (AMD EPYC).", "a PBEsol single point in VASP, on the coarse mesh, 4 runs (128 to 129 atoms): 1,804 to 2,511 s each on 16 vCPUs (AMD EPYC).", "a RPBE single point in VASP, on the coarse mesh, 4 runs (128 to 129 atoms): 2,218 to 3,243 s each on 16 vCPUs (AMD EPYC).", "a search for forms and paths with the learned potential PET-OMat-S 1.0, which only proposes structures (129 atoms): 392 s on 8 vCPUs (Intel Xeon).", "a search for forms and paths with the learned potential PET-MAD-S 1.6, which only proposes structures (129 atoms): 1,363 s on 8 vCPUs (AMD EPYC).", "the choice of the next runs, with any further paths from the learned potential PET-OMat-S 1.0, 4 runs: 2 s each on 4 vCPUs (AMD EPYC, Intel Xeon).", "a r²SCAN single point in VASP, to screen a proposed structure, 6 runs (129 atoms): 1,852 to 3,515 s each on 16 vCPUs (AMD EPYC).", "a r²SCAN relaxation in VASP, with the guest's force constants (129 atoms): 9,374 s on 32 vCPUs (AMD EPYC).", "a r²SCAN search for a saddle in VASP, with the guest's force constants and a descent to its ends, 2 runs (129 atoms): 5,569 to 19,857 s each on 32 vCPUs (AMD EPYC, Intel Xeon).", "a r²SCAN search for a saddle in VASP, from an elastic band, with the guest's force constants and a descent to its ends (129 atoms): 50,592 s on 32 vCPUs (AMD EPYC).", "PBEsol single points in VASP, with and without spin, 2 runs (129 atoms): 4,618 to 6,689 s each on 16 vCPUs (AMD EPYC)."]}